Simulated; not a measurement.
{"material": "Fm-3m TaC(100) on R-3m RbDyS₂(11-20)", "family": "metals on semiconductors and insulators", "design": {"substrate": "RbDyS2", "film": "TaC", "fit": 1}, "method": "One abrupt interface between two stoichiometric slabs in vacuum, at 0 K, with the film strained to the substrate. Indices are on the axes of each space group's standard setting. Each crystal was relaxed beforehand in r²SCAN+rVV10 in VASP. The learned potential PET-MAD ranked its faces and endings, and with D3 chose the arrangement, and but for magnetic metals and some other magnets set the film's thinning and inner displacements and each slab's far face, which DFT holds as they are. r²SCAN+rVV10 in our DFT code (PAW, 480 eV, dipole correction) relaxed up to 6 Å on each side of the interface, and the same atoms of each slab alone, for up to three pairs of endings. The values are those of the pair with the highest work of separation less the cost of its two cuts, which is the potential's less what the bare slabs gain in DFT. Band edges are those of the unstrained bulk crystals in HSE06, plus any spin–orbit shift from r²SCAN in VASP, lined up by the atoms' potentials in each slab's middle, and followed to the interface along any field there.", "check_against_measurements": {"summary": "The barriers were compared with published measurements on 249 pairs, whatever face was measured and with a pair's two barriers related by its measured gap, and were 0.45 eV off for electrons and 0.53 for holes (root mean square), with the largest misses on wide gaps. Their differences between two substrates under one metal beat predicting none, though for electrons only narrowly without the gaps of over 5 eV, but those between two metals on one substrate didn't: they were 0.44 eV off against 0.38, though 70% of those measured at 0.2 eV or more had the right sign. The works were compared with those of 62 pairs, mostly from liquid drops on ceramics or glass and then raised by 28% (the median by which the solid metals' calculated surface energies exceed their liquids' measured surface tensions), and were 0.76 J/m² too high on average, most of all on nitrides, SiC and diamond, and their differences were worse than predicting none (1.04 against 0.54 J/m²). The dipole is unchecked. Where two metals' barriers were calculated to differ by 0.65 eV or more, the measured difference was typically a third of that, so a ranking of metals is the calculation's, and may not hold in real contacts. The 25 electron barriers that were calculated at 0.6 eV or less, with 1.5 eV or more for holes, were 0.5 eV too low on average. About a fifth of the library was added after this comparison: most of its magnets, ordered alloys and semimetals, every crystal of over 24 atoms, and those with Pr, Nd or a noble gas. Eleven electron barriers with those metals, seven of them Cr's, were then 0.77 eV off, or 0.43 without Cr on BN, which was 2.2 eV too low. Three more were stopped unfinished.", "properties": {"electron barrier": {"bar": "missed, with an error in a change of substrate of 0.63 eV, against a bar of 0.40 and 1.31 for predicting no change", "least_change_taken_as_resolved": "0.65 eV"}, "hole barrier": {"bar": "missed, with an error in a change of substrate of 0.80 eV, against a bar of 0.40 and 1.71 for predicting no change", "least_change_taken_as_resolved": "0.8 eV"}}, "failed": {"a barrier's change between two metals on one substrate": "an error of 0.44 eV, against a bar of 0.40 and 0.38 for predicting no change", "work of separation": "an error in a change of 1.04 J/m², against a bar of 0.45 and 0.54 for predicting no change"}}, "warnings": ["The 4f electrons of Dy are held in the core, as for a trivalent atom, by pslibrary's PAW files with an added f projector that was set by agreement with VASP.", "Nothing tests how far the two crystals would react in time, or whether this interface could be grown. Other faces, endings or oxygen contents can give very different values."], "caution": "Some of these results are doubtful; see the notes after them.", "substrate": {"formula": "RbDyS2", "space_group": "R-3m", "lattice_lengths_A": [4.041, 4.041, 22.827], "face": "(11-20)", "cells_in_the_ending": 1, "outer_planes_before_relaxing": "RbDyS₂, RbDyS₂ at 2.0 Å", "on_the_relaxed_bare_face": "each element's outermost atom lies at a depth of 0.0 Å for Rb, 0.3 Å for S and 0.7 Å for Dy", "hse06_gap_eV": 3.14, "r2scan_rvv10_gap_without_spin_orbit_coupling_eV": 2.6, "spin_orbit_coupling_included": true, "bare_ionisation_energy_eV": 5.22, "bare_electron_affinity_eV": 2.08}, "film": {"formula": "TaC", "space_group": "Fm-3m", "lattice_lengths_A": [4.455, 4.455, 4.455], "face": "(100)", "cells_in_the_ending": 1, "outer_planes_before_relaxing": "TaC, TaC at 2.2 Å", "on_the_relaxed_bare_face": "each element's outermost atom lies at a depth of 0.0 Å for C and 0.2 Å for Ta", "note": "The lattice lengths are the unstrained crystal's, and the bare levels the strained film's.", "bare_work_function_eV": 3.61}, "fit": "11 cells of TaC(100) on 2 of RbDyS₂(11-20), with [01-3] along [1-100], in 106.5 Å² and 204 atoms; the film is strained by +0.4% and −2.8% in the plane and +0.5% along its normal", "values": {"electron_barrier_eV": 0.79, "hole_barrier_eV": 2.35, "work_of_separation_J_per_m2": 0.72, "shortest_distance_across_A": 2.67, "interface_dipole_eV": 0.75}, "standard_errors": {}, "definitions": {"electron_barrier_eV": "The substrate's conduction edge less the Fermi level.", "hole_barrier_eV": "The Fermi level less the substrate's valence edge.", "work_of_separation_J_per_m2": "The energy to part the interface into two relaxed slabs, with the film still strained.", "shortest_distance_across_A": "The shortest distance between an atom of the substrate and one of the film.", "interface_dipole_eV": "How far joining raises the film's levels against the substrate's, from where a common vacuum level puts them."}, "search": ["the learned potential PET-MAD, with D3's dispersion, relaxed 32 placings, and has a work of separation of 0.76 J/m² for this one", "RbDyS₂ ends, before relaxing and in one cell of its face, in RbDyS₂, RbDyS₂ at 2.0 Å", "TaC ends, before relaxing and in one cell of its face, in TaC, TaC at 2.2 Å", "the potential has no spin, and was given Y in place of Dy"], "other_endings": [], "bonding": "shortest distance across 2.67 Å (Ta–S, the film's atom first); contacts within 1.17 times their covalent radii and 0.7 Å of both atoms' shortest: Ta–S 2.8 per nm² at 2.67–2.89 Å, C–Dy 1.9 per nm² at 2.68–2.85 Å, C–Rb 3.8 per nm² at 3.18–3.37 Å, Ta–Dy 1.9 per nm² at 3.26–3.37 Å, Ta–Rb 3.8 per nm² at 3.42–3.56 Å", "structure": {"cell_A": [[7.0, 0.0, 0.0], [-2.333, 15.218, 0.0], [0.0, 0.0, 44.8]], "symbols": "Rb Dy S S Rb Dy S S Rb Dy S S Rb Dy S S Rb Dy S S Rb Dy S S Rb Dy S S Rb Dy S S Rb Dy S S Rb Dy S S Rb Dy S S Rb Dy S S Rb Dy S S Rb Dy S S Rb Dy S S Rb Dy S S Rb Dy S S Rb Dy S S Ta C Ta C Ta C Ta C Ta C Ta C Ta C Ta C Ta C Ta C Ta C Ta C Ta C Ta C Ta C Ta C Ta C Ta C Ta C Ta C Ta C Ta C Ta C Ta C Ta C Ta C Ta C Ta C Ta C Ta C Ta C Ta C Ta C Ta C Ta C Ta C Ta C Ta C Ta C Ta C Ta C Ta C Ta C Ta C Ta C Ta C Ta C Ta C Ta C Ta C Ta C Ta C Ta C Ta C Ta C Ta C Ta C Ta C Ta C Ta C Ta C Ta C Ta C Ta C Ta C Ta C", "substrate_atoms": 72, "positions_from_the_learned_potential_A": [[0.0, 0.0, 7.19], [4.67, 3.81, 7.89], [2.51, 2.4, 7.47], [-0.17, 5.21, 7.47], [3.5, 0.0, 9.44], [1.17, 3.81, 9.39], [5.89, 2.25, 9.58], [3.45, 5.36, 9.58], [-2.33, 15.22, 11.59], [4.67, 3.81, 11.63], [2.34, 2.35, 11.55], [-0.01, 5.26, 11.55], [3.5, 0.0, 13.59], [1.17, 3.8, 13.59], [5.83, 2.33, 13.59], [3.5, 5.28, 13.59], [7.0, 0.0, 15.61], [4.67, 3.8, 15.61], [2.33, 2.33, 15.61], [-0.0, 5.28, 15.61], [3.5, 0.0, 17.63], [1.17, 3.8, 17.63], [5.83, 2.33, 17.63], [3.5, 5.28, 17.63], [4.66, 15.2, 19.54], [4.73, 3.83, 19.61], [2.4, 2.32, 19.61], [0.07, 5.28, 19.73], [3.48, 0.04, 21.59], [1.34, 3.71, 21.69], [5.97, 2.26, 21.55], [3.63, 5.25, 21.71], [0.02, 0.01, 23.43], [4.91, 3.67, 23.53], [2.7, 2.27, 23.69], [0.21, 4.96, 23.75], [2.33, 7.61, 7.19], [0.0, 11.42, 7.89], [4.84, 10.01, 7.47], [2.16, 12.82, 7.47], [-1.17, 7.61, 9.44], [3.5, 11.42, 9.39], [1.22, 9.86, 9.58], [-1.22, 12.97, 9.58], [2.34, 7.61, 11.59], [0.0, 11.41, 11.63], [4.68, 9.96, 11.55], [2.33, 12.86, 11.55], [5.83, 7.61, 13.59], [3.5, 11.41, 13.59], [1.17, 9.94, 13.59], [-1.17, 12.88, 13.59], [2.33, 7.61, 15.61], [-0.0, 11.41, 15.61], [4.67, 9.94, 15.61], [2.33, 12.88, 15.61], [5.83, 7.61, 17.63], [3.5, 11.41, 17.63], [1.17, 9.94, 17.63], [-1.17, 12.88, 17.63], [2.34, 7.62, 19.66], [-0.07, 11.39, 19.63], [4.59, 9.95, 19.73], [2.26, 12.88, 19.64], [5.83, 7.6, 21.97], [3.32, 11.49, 21.76], [0.99, 10.02, 21.79], [-1.3, 12.92, 21.63], [2.28, 7.59, 23.42], [-0.24, 11.57, 23.62], [4.35, 10.01, 23.72], [2.06, 13.14, 23.66], [-1.46, 10.29, 37.38], [-0.83, 8.22, 37.61], [3.41, 9.6, 35.23], [-1.47, 10.29, 35.31], [-1.47, 10.29, 33.06], [4.9, 12.37, 33.06], [3.42, 9.6, 30.8], [-1.46, 10.29, 30.86], [-1.49, 10.3, 28.67], [3.44, 9.62, 28.55], [3.5, 9.63, 26.38], [-1.39, 10.33, 26.35], [0.02, 13.06, 37.38], [0.66, 10.98, 37.61], [4.9, 12.37, 35.23], [0.02, 13.06, 35.31], [0.02, 13.06, 33.06], [-0.62, 15.13, 33.06], [4.9, 12.37, 30.81], [0.02, 13.06, 30.84], [0.09, 13.07, 28.62], [4.93, 12.39, 28.6], [4.91, 12.39, 26.55], [-0.0, 13.02, 26.17], [2.78, 11.68, 37.38], [3.42, 9.6, 37.61], [0.66, 10.98, 35.23], [2.78, 11.67, 35.31], [2.78, 11.67, 33.06], [2.14, 13.75, 33.06], [0.67, 10.99, 30.82], [2.78, 11.68, 30.86], [2.8, 11.69, 28.66], [0.66, 10.98, 28.63], [0.7, 10.95, 26.6], [2.81, 11.66, 26.38], [1.08, 1.99, 37.38], [-0.61, 15.13, 37.61], [5.96, 1.3, 35.23], [1.08, 1.99, 35.31], [1.08, 1.99, 33.06], [0.44, 4.07, 33.06], [5.95, 1.3, 30.79], [1.07, 1.99, 30.83], [1.1, 2.04, 28.6], [5.95, 1.31, 28.57], [5.93, 1.3, 26.52], [1.01, 1.97, 26.29], [3.84, 0.61, 37.38], [2.14, 13.75, 37.61], [-0.62, 15.13, 35.23], [3.84, 0.61, 35.31], [3.84, 0.61, 33.06], [3.2, 2.68, 33.06], [-0.61, 15.14, 30.79], [3.83, 0.61, 30.84], [3.82, 0.59, 28.61], [-0.65, 15.13, 28.58], [-0.63, 15.12, 26.53], [3.81, 0.57, 26.28], [4.26, 14.44, 37.38], [4.9, 12.37, 37.61], [2.14, 13.75, 35.23], [4.26, 14.44, 35.31], [4.26, 14.44, 33.06], [5.96, 1.3, 33.06], [2.14, 13.76, 30.8], [4.26, 14.45, 30.85], [4.18, 14.43, 28.63], [2.13, 13.74, 28.52], [2.12, 13.71, 26.27], [4.24, 14.44, 26.26], [-0.19, 6.14, 37.38], [0.45, 4.07, 37.61], [4.69, 5.45, 35.23], [-0.19, 6.14, 35.31], [-0.19, 6.14, 33.06], [-0.83, 8.22, 33.06], [4.68, 5.45, 30.79], [-0.2, 6.14, 30.87], [-0.2, 6.11, 28.67], [4.65, 5.46, 28.58], [4.66, 5.5, 26.53], [-0.2, 6.19, 26.41], [2.57, 4.76, 37.38], [3.2, 2.68, 37.61], [0.44, 4.07, 35.23], [2.56, 4.76, 35.31], [2.56, 4.76, 33.06], [1.93, 6.83, 33.06], [0.44, 4.06, 30.78], [2.56, 4.75, 30.83], [2.52, 4.69, 28.6], [0.4, 4.06, 28.51], [0.41, 4.12, 26.31], [2.55, 4.78, 26.24], [5.33, 3.38, 37.38], [5.96, 1.3, 37.61], [3.2, 2.68, 35.23], [5.32, 3.37, 35.31], [5.32, 3.37, 33.06], [4.68, 5.45, 33.06], [3.2, 2.68, 30.77], [5.32, 3.37, 30.81], [5.28, 3.38, 28.56], [3.2, 2.66, 28.5], [3.11, 2.65, 26.3], [5.27, 3.38, 26.1], [1.3, 8.91, 37.38], [1.93, 6.83, 37.61], [-0.83, 8.22, 35.23], [1.29, 8.91, 35.31], [1.29, 8.91, 33.06], [0.65, 10.98, 33.06], [-0.83, 8.21, 30.81], [1.3, 8.91, 30.86], [1.38, 8.92, 28.67], [-0.79, 8.23, 28.61], [-0.78, 8.23, 26.56], [1.33, 8.92, 26.25], [4.05, 7.53, 37.38], [4.69, 5.45, 37.61], [1.93, 6.83, 35.23], [4.05, 7.52, 35.31], [4.05, 7.52, 33.06], [3.41, 9.6, 33.06], [1.93, 6.83, 30.81], [4.05, 7.53, 30.85], [4.06, 7.56, 28.65], [1.93, 6.81, 28.62], [1.93, 6.84, 26.58], [4.08, 7.53, 26.26]], "relaxed_positions_A": [[0.0, 0.0, 7.19], [4.67, 3.81, 7.89], [2.51, 2.4, 7.47], [-0.17, 5.21, 7.47], [3.5, 0.0, 9.44], [1.17, 3.81, 9.39], [5.89, 2.25, 9.58], [3.45, 5.36, 9.58], [-2.33, 15.22, 11.59], [4.67, 3.81, 11.63], [2.34, 2.35, 11.55], [-0.01, 5.26, 11.55], [3.5, 0.0, 13.59], [1.17, 3.8, 13.59], [5.83, 2.33, 13.59], [3.5, 5.28, 13.59], [7.0, 0.0, 15.61], [4.67, 3.8, 15.61], [2.33, 2.33, 15.61], [0.0, 5.28, 15.61], [3.5, 0.0, 17.63], [1.17, 3.8, 17.63], [5.83, 2.33, 17.63], [3.5, 5.28, 17.63], [4.66, 15.22, 19.54], [4.7, 3.82, 19.63], [2.37, 2.33, 19.61], [0.05, 5.26, 19.72], [3.49, 0.02, 21.58], [1.26, 3.69, 21.73], [5.9, 2.24, 21.57], [3.58, 5.2, 21.74], [-0.03, -0.02, 23.46], [4.78, 3.59, 23.58], [2.55, 2.17, 23.69], [0.1, 4.89, 23.78], [2.33, 7.61, 7.19], [0.0, 11.42, 7.89], [4.84, 10.01, 7.47], [2.16, 12.82, 7.47], [-1.17, 7.61, 9.44], [3.5, 11.42, 9.39], [1.22, 9.86, 9.58], [-1.22, 12.97, 9.58], [2.34, 7.61, 11.59], [0.0, 11.41, 11.63], [4.68, 9.96, 11.55], [2.33, 12.86, 11.55], [5.83, 7.61, 13.59], [3.5, 11.41, 13.59], [1.17, 9.94, 13.59], [-1.17, 12.88, 13.59], [2.33, 7.61, 15.61], [0.0, 11.41, 15.61], [4.67, 9.94, 15.61], [2.33, 12.88, 15.61], [5.83, 7.61, 17.63], [3.5, 11.41, 17.63], [1.17, 9.94, 17.63], [-1.17, 12.88, 17.63], [2.34, 7.61, 19.69], [-0.04, 11.4, 19.61], [4.62, 9.96, 19.69], [2.28, 12.9, 19.6], [5.87, 7.56, 22.0], [3.39, 11.51, 21.71], [1.07, 10.03, 21.73], [-1.26, 12.98, 21.56], [2.37, 7.64, 23.47], [-0.15, 11.63, 23.53], [4.58, 10.16, 23.61], [2.08, 13.1, 23.68], [-1.82, 9.9, 37.43], [-1.19, 7.83, 37.66], [3.05, 9.21, 35.28], [-1.83, 9.9, 35.36], [-1.83, 9.9, 33.11], [4.54, 11.98, 33.11], [3.06, 9.21, 30.85], [-1.82, 9.9, 30.92], [-1.82, 9.92, 28.72], [3.06, 9.22, 28.65], [3.1, 9.22, 26.57], [-1.81, 9.88, 26.49], [-0.34, 12.67, 37.43], [0.3, 10.59, 37.66], [4.54, 11.98, 35.28], [-0.34, 12.67, 35.36], [-0.34, 12.67, 33.11], [-0.98, 14.74, 33.11], [4.53, 11.99, 30.84], [-0.34, 12.67, 30.88], [-0.3, 12.67, 28.64], [4.55, 11.98, 28.62], [4.54, 11.94, 26.52], [-0.35, 12.63, 26.19], [2.42, 11.29, 37.43], [3.06, 9.21, 37.66], [0.29, 10.59, 35.28], [2.42, 11.28, 35.36], [2.41, 11.29, 33.11], [1.78, 13.36, 33.11], [0.3, 10.6, 30.86], [2.42, 11.29, 30.9], [2.41, 11.3, 28.68], [0.3, 10.59, 28.63], [0.31, 10.55, 26.57], [2.44, 11.26, 26.4], [0.72, 1.6, 37.43], [-0.98, 14.74, 37.66], [5.6, 0.91, 35.28], [0.72, 1.6, 35.36], [0.72, 1.6, 33.11], [0.08, 3.68, 33.11], [5.6, 0.91, 30.82], [0.72, 1.6, 30.88], [0.73, 1.63, 28.64], [5.6, 0.91, 28.59], [5.59, 0.92, 26.52], [0.7, 1.58, 26.32], [3.48, 0.22, 37.43], [1.78, 13.36, 37.66], [-0.98, 14.74, 35.28], [3.48, 0.22, 35.36], [3.48, 0.22, 33.11], [2.84, 2.29, 33.11], [-0.97, 14.75, 30.82], [3.48, 0.22, 30.88], [3.47, 0.22, 28.64], [-0.98, 14.74, 28.6], [-0.97, 14.72, 26.54], [3.48, 0.2, 26.36], [3.9, 14.05, 37.43], [4.54, 11.98, 37.66], [1.78, 13.36, 35.28], [3.9, 14.05, 35.36], [3.9, 14.05, 33.11], [5.6, 0.91, 33.11], [1.78, 13.37, 30.84], [3.9, 14.06, 30.89], [3.88, 14.03, 28.65], [1.78, 13.37, 28.58], [1.81, 13.34, 26.34], [3.91, 14.06, 26.34], [-0.55, 5.75, 37.43], [0.09, 3.68, 37.66], [4.32, 5.06, 35.28], [-0.55, 5.75, 35.36], [-0.56, 5.75, 33.11], [-1.19, 7.83, 33.11], [4.32, 5.05, 30.85], [-0.56, 5.75, 30.91], [-0.56, 5.73, 28.7], [4.31, 5.06, 28.61], [4.3, 5.1, 26.54], [-0.57, 5.79, 26.48], [2.21, 4.37, 37.43], [2.84, 2.29, 37.66], [0.08, 3.68, 35.28], [2.2, 4.37, 35.36], [2.2, 4.37, 33.11], [1.57, 6.44, 33.11], [0.09, 3.67, 30.83], [2.2, 4.36, 30.89], [2.2, 4.33, 28.66], [0.07, 3.67, 28.6], [0.09, 3.73, 26.43], [2.19, 4.39, 26.37], [4.96, 2.99, 37.43], [5.6, 0.91, 37.66], [2.84, 2.29, 35.28], [4.96, 2.98, 35.36], [4.96, 2.98, 33.11], [4.32, 5.06, 33.11], [2.83, 2.28, 30.84], [4.96, 2.98, 30.87], [4.94, 2.98, 28.61], [2.84, 2.28, 28.58], [2.79, 2.28, 26.34], [4.95, 3.01, 26.18], [0.93, 8.52, 37.43], [1.57, 6.44, 37.66], [-1.19, 7.83, 35.28], [0.93, 8.52, 35.36], [0.93, 8.52, 33.11], [0.29, 10.59, 33.11], [-1.19, 7.82, 30.87], [0.93, 8.52, 30.91], [0.95, 8.52, 28.71], [-1.19, 7.82, 28.65], [-1.19, 7.83, 26.58], [0.93, 8.51, 26.31], [3.69, 7.14, 37.43], [4.33, 5.06, 37.66], [1.57, 6.44, 35.28], [3.69, 7.13, 35.36], [3.69, 7.13, 33.11], [3.05, 9.21, 33.11], [1.56, 6.44, 30.84], [3.69, 7.13, 30.91], [3.68, 7.14, 28.71], [1.56, 6.43, 28.65], [1.54, 6.45, 26.59], [3.7, 7.14, 26.32]], "largest_force_eV_per_A": 0.073}, "notes_on_the_results": {"known_limit": "Against measurements of liquid metals on crystals with a gap, this method's works of separation did worse than predicting no change. They are those of ideal, clean faces, and can be many times the measured ones, above all on diamond, SiC and nitrides. Where our DFT code holds a lanthanide's 4f shell in the core, it uses pslibrary's PAW files with an added f projector. That projector was set by agreement with VASP, so a repeat in VASP isn't wholly independent. "}, "run_times": ["structure search with the learned potential PET-MAD and D3 (204 atoms): 328 s on 16 vCPUs (AMD EPYC).", "r²SCAN+rVV10 potentials and edges of a bulk crystal in our DFT code (4 atoms): 4 s on 16 vCPUs (AMD EPYC).", "HSE06 band edges of a bulk crystal in our DFT code (4 atoms): 16 s on 16 vCPUs (AMD EPYC).", "r²SCAN+rVV10 relaxation of a slab in our DFT code, 3 runs (72 to 204 atoms): 73 to 1,275 s each on 16 vCPUs (AMD EPYC, Intel Xeon).", "r²SCAN+rVV10 single point of a slab in our DFT code (204 atoms): 283 s on 60 vCPUs (Intel Xeon).", "r²SCAN+rVV10 single point of a slab in our DFT code, 2 runs (72 to 132 atoms): 53 to 56 s each on 16 vCPUs (AMD EPYC)."]}